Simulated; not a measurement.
{"material": "P6₃mc AlN(10-10) on Fm-3m ScN(100)", "family": "junctions of semiconductors and insulators", "design": {"substrate": "ScN", "film": "AlN", "fit": 1}, "method": "One abrupt interface between two stoichiometric slabs in vacuum, at 0 K, with the film strained to the substrate. Indices are on the axes of each space group's standard setting. Each crystal was relaxed beforehand in r²SCAN+rVV10 in VASP. The learned potential PET-MAD ranked its faces and endings, and with D3 chose the arrangement, and but for magnetic metals and some other magnets set the film's thinning and inner displacements and each slab's far face, which DFT holds as they are. r²SCAN+rVV10 in our DFT code (PAW, 480 eV, dipole correction) relaxed up to 6 Å on each side of the interface, and the same atoms of each slab alone, for up to three pairs of endings. The values are those of the pair with the highest work of separation less the cost of its two cuts, which is the potential's less what the bare slabs gain in DFT. Band edges are those of the unstrained bulk crystals in HSE06, plus any spin–orbit shift from r²SCAN in VASP, lined up by the atoms' potentials in each slab's middle, and followed to the interface along any field there.", "check_against_measurements": {"summary": "The valence offsets were compared with published measurements on 103 pairs, whatever face was measured, and the conduction offsets on 40, many of them derived from measured gaps. They were 0.91 and 0.93 eV off (root mean square). Half of the valence offsets were within 0.38 eV, but 19 missed by over 1 eV, and the worst by 3.9 eV. Sorted afterwards, those with a face that is said to be made neutral by a partly filled plane, or with a warning of a field, did no better than predicting no change, and those with a gap of over 6 eV were about 1.2 eV off. The work and the dipole are unchecked. About a fifth of the library was added after this comparison: most of its magnets, ordered alloys and semimetals, every crystal of over 24 atoms, and those with Pr, Nd or a noble gas.", "properties": {"valence offset": {"bar": "missed, with a mean error in a change of 0.92 eV, against a bar of 0.35 and 1.76 for predicting no change", "least_change_taken_as_resolved": "0.95 eV"}, "conduction offset": {"bar": "missed, with a mean error in a change of 0.70 eV, against a bar of 0.35 and 1.42 for predicting no change", "least_change_taken_as_resolved": "0.95 eV"}}}, "known_limit": "Our DFT code often warns that a k-mesh, which is shifted off Γ, lacks the crystal's symmetry. For 107 bulk crystals with that warning, the HSE06 gaps were within 0.1 eV of VASP's. Its effect on the slabs is untested.", "warnings": ["Nothing tests how far the two crystals would react in time, or whether this interface could be grown. Other faces, endings or oxygen contents can give very different values."], "substrate": {"formula": "ScN", "space_group": "Fm-3m", "lattice_lengths_A": [4.503, 4.503, 4.503], "face": "(100)", "cells_in_the_ending": 1, "outer_planes_before_relaxing": "ScN, ScN at 2.3 Å", "on_the_relaxed_bare_face": "each element's outermost atom lies at a depth of 0.0 Å for N and 0.0 Å for Sc", "hse06_gap_eV": 0.92, "r2scan_rvv10_gap_without_spin_orbit_coupling_eV": 0.32, "spin_orbit_coupling_included": false, "bare_ionisation_energy_eV": 4.22, "bare_electron_affinity_eV": 3.3}, "film": {"formula": "AlN", "space_group": "P6_3mc", "lattice_lengths_A": [3.102, 3.102, 4.972], "face": "(10-10)", "cells_in_the_ending": 1, "outer_planes_before_relaxing": "AlN, AlN at 0.9 Å, AlN at 2.7 Å", "on_the_relaxed_bare_face": "each element's outermost atom lies at a depth of 0.0 Å for N and 0.2 Å for Al", "note": "The lattice lengths are the unstrained crystal's, and the bare levels the strained film's.", "hse06_gap_eV": 5.64, "r2scan_rvv10_gap_without_spin_orbit_coupling_eV": 4.88, "spin_orbit_coupling_included": false, "bare_ionisation_energy_eV": 6.79, "bare_electron_affinity_eV": 1.15}, "fit": "2 cells of AlN(10-10) on 3 of ScN(100), with [1-210] along [011], in 30.4 Å² and 116 atoms; the film is strained by +2.7% and −3.9% in the plane and +0.4% along its normal", "values": {"valence_offset_eV": -1.65, "conduction_offset_eV": 3.07, "work_of_separation_J_per_m2": 1.59, "shortest_distance_across_A": 2.01, "interface_dipole_eV": 0.92, "alignment": "straddling (type I), with the lower conduction edge in ScN and the higher valence edge in ScN"}, "standard_errors": {}, "definitions": {"valence_offset_eV": "The film's valence edge less the substrate's.", "conduction_offset_eV": "The film's conduction edge less the substrate's.", "work_of_separation_J_per_m2": "The energy to part the interface into two relaxed slabs, with the film still strained.", "shortest_distance_across_A": "The shortest distance between an atom of the substrate and one of the film.", "interface_dipole_eV": "How far joining raises the film's levels against the substrate's, from where a common vacuum level puts them."}, "search": ["the learned potential PET-MAD, with D3's dispersion, relaxed 32 placings, and has a work of separation of 1.86 J/m² for this one", "ScN ends, before relaxing and in one cell of its face, in ScN, ScN at 2.3 Å", "AlN ends, before relaxing and in one cell of its face, in AlN, AlN at 0.9 Å, AlN at 2.7 Å"], "other_endings": [], "bonding": "shortest distance across 2.01 Å (Al–N, the film's atom first); contacts within 1.17 times their covalent radii and 0.7 Å of both atoms' shortest: Al–N 6.6 per nm² at 2.01 Å, N–Sc 13.1 per nm² at 2.63–2.65 Å, Al–Sc 6.6 per nm² at 2.97–3.03 Å", "structure": {"cell_A": [[3.184, 0.0, 0.0], [0.0, 9.553, 0.0], [0.0, 0.0, 53.76]], "symbols": "Sc N Sc N Sc N Sc N Sc N Sc N Sc N Sc N Sc N Sc N Sc N Sc N Sc N Sc N Sc N Sc N Sc N Sc N Sc N Sc N Sc N Sc N Sc N Sc N Sc N Sc N Sc N Sc N Sc N Sc N Al N Al N Al N Al N Al N Al N Al N Al N Al N Al N Al N Al N Al N Al N Al N Al N Al N Al N Al N Al N Al N Al N Al N Al N Al N Al N Al N Al N", "substrate_atoms": 60, "positions_from_the_learned_potential_A": [[1.59, 1.59, 7.31], [0.0, 9.55, 7.28], [0.0, 0.0, 9.48], [1.59, 1.59, 9.46], [1.59, 1.59, 11.7], [0.0, 0.0, 11.7], [0.0, 0.0, 13.95], [1.59, 1.59, 13.95], [1.59, 1.59, 16.2], [0.0, 0.0, 16.2], [0.0, -0.0, 18.45], [1.59, 1.59, 18.45], [1.59, 1.59, 20.71], [0.0, -0.0, 20.71], [3.18, 9.52, 22.92], [1.59, 1.58, 22.88], [1.59, 1.55, 25.04], [3.18, 9.52, 25.17], [3.18, 0.2, 27.46], [1.59, 1.67, 27.08], [1.59, 4.78, 7.31], [0.0, 3.18, 7.28], [0.0, 3.18, 9.48], [1.59, 4.78, 9.46], [1.59, 4.78, 11.7], [-0.0, 3.18, 11.7], [0.0, 3.18, 13.95], [1.59, 4.78, 13.95], [1.59, 4.78, 16.2], [0.0, 3.18, 16.2], [0.0, 3.18, 18.45], [1.59, 4.78, 18.45], [1.59, 4.78, 20.71], [0.0, 3.18, 20.71], [3.18, 3.2, 22.9], [1.59, 4.81, 22.93], [1.59, 4.8, 25.16], [0.0, 3.22, 25.05], [3.18, 3.1, 27.13], [1.59, 4.59, 27.41], [1.59, 7.96, 7.31], [0.0, 6.37, 7.28], [0.0, 6.37, 9.48], [1.59, 7.96, 9.46], [1.59, 7.96, 11.7], [-0.0, 6.37, 11.7], [0.0, 6.37, 13.95], [1.59, 7.96, 13.95], [1.59, 7.96, 16.2], [0.0, 6.37, 16.2], [0.0, 6.37, 18.45], [1.59, 7.96, 18.45], [1.59, 7.96, 20.71], [0.0, 6.37, 20.71], [0.0, 6.38, 22.94], [1.59, 7.95, 22.96], [1.59, 7.97, 25.28], [3.18, 6.37, 25.32], [3.18, 6.35, 27.57], [1.59, 8.02, 27.55], [0.01, 6.37, 46.28], [0.01, 8.12, 46.48], [1.6, 8.62, 45.7], [1.6, 0.95, 45.64], [1.6, 6.27, 43.79], [1.6, 8.14, 43.82], [0.01, 8.63, 42.95], [0.01, 0.97, 42.95], [0.01, 6.26, 41.13], [0.01, 8.14, 41.13], [1.6, 8.64, 40.24], [1.6, 0.97, 40.25], [1.6, 6.26, 38.44], [1.6, 8.14, 38.43], [0.01, 8.64, 37.55], [0.01, 0.97, 37.55], [0.01, 6.26, 35.74], [0.01, 8.14, 35.73], [1.6, 8.64, 34.85], [1.6, 0.97, 34.86], [1.6, 6.25, 33.08], [1.6, 8.14, 33.04], [0.01, 8.71, 32.19], [0.01, 1.04, 32.14], [0.01, 6.29, 30.55], [0.01, 8.11, 30.44], [1.6, 8.38, 29.54], [1.6, 0.7, 29.51], [0.01, 1.59, 46.28], [0.01, 3.35, 46.48], [1.6, 3.85, 45.7], [1.6, 5.73, 45.64], [1.6, 1.49, 43.79], [1.6, 3.36, 43.82], [0.01, 3.86, 42.95], [0.01, 5.74, 42.95], [0.01, 1.48, 41.13], [0.01, 3.36, 41.13], [1.6, 3.87, 40.24], [1.6, 5.75, 40.25], [1.6, 1.48, 38.44], [1.6, 3.36, 38.43], [0.01, 3.87, 37.55], [0.01, 5.75, 37.55], [0.01, 1.48, 35.74], [0.01, 3.36, 35.73], [1.6, 3.87, 34.85], [1.6, 5.75, 34.86], [1.6, 1.49, 33.04], [1.6, 3.35, 33.0], [0.01, 3.81, 32.1], [0.01, 5.68, 32.25], [0.01, 1.39, 30.26], [0.01, 3.38, 30.1], [1.6, 4.17, 29.36], [1.6, 5.98, 29.63]], "relaxed_positions_A": [[1.59, 1.59, 7.31], [0.0, 9.55, 7.28], [0.0, 0.0, 9.48], [1.59, 1.59, 9.46], [1.59, 1.59, 11.7], [0.0, 0.0, 11.7], [0.0, 0.0, 13.95], [1.59, 1.59, 13.95], [1.59, 1.59, 16.2], [0.0, 0.0, 16.2], [0.0, 0.0, 18.45], [1.59, 1.59, 18.45], [1.59, 1.59, 20.71], [0.0, 0.0, 20.71], [3.18, 9.52, 22.94], [1.59, 1.58, 22.89], [1.59, 1.54, 25.08], [3.18, 9.52, 25.2], [3.18, 0.2, 27.52], [1.59, 1.68, 27.12], [1.59, 4.78, 7.31], [0.0, 3.18, 7.28], [0.0, 3.18, 9.48], [1.59, 4.78, 9.46], [1.59, 4.78, 11.7], [0.0, 3.18, 11.7], [0.0, 3.18, 13.95], [1.59, 4.78, 13.95], [1.59, 4.78, 16.2], [0.0, 3.18, 16.2], [0.0, 3.18, 18.45], [1.59, 4.78, 18.45], [1.59, 4.78, 20.71], [0.0, 3.18, 20.71], [3.18, 3.2, 22.92], [1.59, 4.81, 22.95], [1.59, 4.8, 25.19], [-0.0, 3.22, 25.08], [3.19, 3.11, 27.16], [1.59, 4.58, 27.46], [1.59, 7.96, 7.31], [0.0, 6.37, 7.28], [0.0, 6.37, 9.48], [1.59, 7.96, 9.46], [1.59, 7.96, 11.7], [0.0, 6.37, 11.7], [0.0, 6.37, 13.95], [1.59, 7.96, 13.95], [1.59, 7.96, 16.2], [0.0, 6.37, 16.2], [0.0, 6.37, 18.45], [1.59, 7.96, 18.45], [1.59, 7.96, 20.71], [0.0, 6.37, 20.71], [-0.0, 6.38, 22.96], [1.59, 7.95, 22.97], [1.59, 7.97, 25.32], [3.18, 6.37, 25.35], [3.18, 6.35, 27.63], [1.59, 8.01, 27.61], [0.01, 6.36, 46.34], [0.01, 8.12, 46.54], [1.6, 8.62, 45.76], [1.6, 0.94, 45.69], [1.6, 6.26, 43.84], [1.6, 8.13, 43.88], [0.01, 8.63, 43.0], [0.01, 0.96, 43.0], [0.01, 6.25, 41.19], [0.01, 8.13, 41.18], [1.6, 8.64, 40.3], [1.6, 0.97, 40.31], [1.6, 6.25, 38.49], [1.6, 8.13, 38.49], [0.01, 8.64, 37.6], [0.01, 0.97, 37.61], [0.01, 6.25, 35.8], [0.01, 8.13, 35.79], [1.6, 8.64, 34.91], [1.6, 0.97, 34.91], [1.6, 6.24, 33.13], [1.6, 8.14, 33.1], [0.01, 8.7, 32.23], [0.01, 1.02, 32.2], [0.01, 6.29, 30.59], [0.01, 8.1, 30.48], [1.6, 8.4, 29.59], [1.6, 0.71, 29.56], [0.01, 1.58, 46.34], [0.01, 3.34, 46.54], [1.6, 3.84, 45.76], [1.6, 5.72, 45.69], [1.6, 1.48, 43.84], [1.6, 3.36, 43.88], [0.01, 3.85, 43.0], [0.01, 5.74, 43.0], [0.01, 1.47, 41.19], [0.01, 3.35, 41.18], [1.6, 3.86, 40.3], [1.6, 5.74, 40.31], [1.6, 1.47, 38.49], [1.6, 3.35, 38.49], [0.01, 3.86, 37.6], [0.01, 5.74, 37.61], [0.01, 1.47, 35.8], [0.01, 3.35, 35.79], [1.6, 3.86, 34.91], [1.6, 5.74, 34.91], [1.6, 1.48, 33.09], [1.6, 3.35, 33.06], [0.01, 3.81, 32.15], [0.01, 5.68, 32.31], [0.01, 1.39, 30.3], [0.01, 3.37, 30.17], [1.6, 4.15, 29.42], [1.6, 5.96, 29.7]], "largest_force_eV_per_A": 0.033}, "run_times": ["structure search with the learned potential PET-MAD and D3 (116 atoms): 261 s on 16 vCPUs (AMD EPYC).", "r²SCAN+rVV10 potentials and edges of a bulk crystal in our DFT code, 2 runs (2 to 4 atoms): 3 to 4 s each on 16 vCPUs (AMD EPYC).", "HSE06 band edges of a bulk crystal in our DFT code, 2 runs (2 to 4 atoms): 4 to 8 s each on 16 vCPUs (AMD EPYC, Intel Xeon).", "r²SCAN+rVV10 relaxation of a slab in our DFT code, 3 runs (56 to 116 atoms): 32 to 137 s each on 16 vCPUs (AMD EPYC).", "r²SCAN+rVV10 single point of a slab in our DFT code, 3 runs (56 to 116 atoms): 12 to 65 s each on 16 vCPUs (AMD EPYC)."]}